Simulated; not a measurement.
{"series": "The slip by [0 1 0] on (0 0 1) in D0a crystals", "what_changes": "the crystal", "about": "These values are gathered from the members' own records, and the series may have further members that aren't given here. A pair of members is compared in the methods that have both. The methods disagree on it if two put it in opposite orders, each by more than any stated margin, and it's otherwise too close to tell if one is within that margin. Signs are counted likewise. A percentage is null where the mean size is within the margin. Agreement between methods doesn't show that they're right.", "quantities": [{"quantity": "the highest energy on the straight path, in mJ/m²", "methods_and_checks": ["r²SCAN relaxed a member in the DFT code, with plane waves and PAW, and any other functional is a single point on that structure, scaled to its own volume but for HSE06 and TASK. The energy of slip hasn't been checked against measurements."], "members": [{"member": "Cu3Ge", "note": "The free path has a cusp or a jump between two of its points, so its true top may lie between them.", "r2SCAN": 1246.0, "PBEsol": 1342.0, "RPBE": 1011.0, "LDA": 1388.0}, {"member": "Ag3Sn", "r2SCAN": 738.0, "PBEsol": 868.0, "RPBE": 584.0, "LDA": 912.0}], "agreement": {"margin": 5.0, "all methods": {"on_each_member's_sign": {"agree": 2, "disagree": 0}, "on_each_pair's_order": {"agree": 1, "disagree": 0}}, "PBEsol against r2SCAN": {"on_each_member's_sign": {"agree": 2, "disagree": 0}, "on_each_pair's_order": {"agree": 1, "disagree": 0}, "mean_difference": 113.0, "mean_absolute_difference_as_percent_of_the_mean_size": 11.4, "mean_absolute_difference_in_changes_between_members_as_percent_of_their_mean_size": 6.7}, "RPBE against r2SCAN": {"on_each_member's_sign": {"agree": 2, "disagree": 0}, "on_each_pair's_order": {"agree": 1, "disagree": 0}, "mean_difference": -194.0, "mean_absolute_difference_as_percent_of_the_mean_size": 19.6, "mean_absolute_difference_in_changes_between_members_as_percent_of_their_mean_size": 15.9}, "LDA against r2SCAN": {"on_each_member's_sign": {"agree": 2, "disagree": 0}, "on_each_pair's_order": {"agree": 1, "disagree": 0}, "mean_difference": 158.0, "mean_absolute_difference_as_percent_of_the_mean_size": 15.9, "mean_absolute_difference_in_changes_between_members_as_percent_of_their_mean_size": 6.3}}}]}